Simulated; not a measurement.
{"formula": "La3HfP5", "space_group": "P6_3/mcm", "property": "orbital make-up of the electronic states", "method": {"name": "r²SCAN, with Löwdin's projections of the states", "program": "our DFT code", "known_error": "In our tests on 61 crystals, our DFT code and VASP agreed within 0.05 eV on a centre and 1 point on a share nine times in ten, but another choice of orbitals often changes a share by 10 to 60% of itself, and typically moves a centre by 0.1 eV, or by 0.3 for an early metal's d and 0.7 for a metal's p."}, "notes": ["Our DFT code projects the states on free atoms' orbitals, made orthogonal by Löwdin's method, and our own script averages over energy, so counts and shares are approximate.", "A shell's centre is the mean energy of the middle 80% of its filled states, over all its element's atoms, and its marks are the means around their 10% and 90% points. Its count includes its share of the bonds, so a formally empty shell has one too.", "Energies are from the Fermi level, and states are counted down to −12 eV, or −17 for La 5d, Hf 5d and P 3p. A shell may have gaps between its marks, so its centre is a mean and needn't be a level. Weight in a distant band can pull a mark far out, and the centre too.", "Densities of states are of both spins, and are converged to about 5%, except beside narrow peaks and in dips. Those at the Fermi level are averaged over about 0.1 eV, so beside a steep edge they take in its tail.", "The rest of the states lies in shells that aren't named, such as most elements' outer s, or in no orbital, as between the atoms. Most metals' empty p shells aren't projected on, so their neighbours' counts and shares take in part of that weight.", "The d shell of La is wide enough to take in part of the neighbours' states, so its weight in the filled states and at the Fermi level can be too high.", "The f shell of La is empty in the free atom, so its count is mixed in from other states, and its weight in the filled states and at the Fermi level depends much on the projection.", "These states are calculated without spin–orbit coupling, which would split Hf 5d."], "values": {"filled_shells": {"La 5d": {"electrons_per_atom": 2.0, "centre_eV": null, "lower_mark_eV": null, "upper_mark_eV": -1.1}, "La 4f": {"electrons_per_atom": 0.2, "centre_eV": -1.54, "lower_mark_eV": -4.8, "upper_mark_eV": -0.4}, "Hf 5d": {"electrons_per_atom": 2.9, "centre_eV": null, "lower_mark_eV": null, "upper_mark_eV": -1.1}, "P 3p": {"electrons_per_atom": 3.7, "centre_eV": -2.3, "lower_mark_eV": -4.2, "upper_mark_eV": -0.8}}, "states_at_the_fermi_level_per_eV_per_atom": 0.24, "mean_states_per_eV_per_atom_in_ranges_from_the_fermi_level": {"−1.5 to 0 eV": 0.57, "−0.3 to 0 eV": 0.3, "0 to 0.3 eV": 0.24, "0 to 1.5 eV": 0.29}, "shares_at_the_fermi_level_percent": {"P 3p": 71, "La 5d": 9, "Hf 5d": 8, "La 4f": 7, "the rest": 5}, "states_at_the_fermi_level_per_eV_per_atom_of_its_element": {"La 5d": 0.066, "La 4f": 0.048, "Hf 5d": 0.18, "P 3p": 0.3}}, "structure": {"cell": {"a": 8.808, "c": 5.986}, "sites": [["La", "6g", 0.3842, 0, 0.25], ["Hf", "2b", 0, 0, 0], ["P", "4d", "1/3", "2/3", 0], ["P", "6g", 0.754, 0, 0.25]], "relaxed_in": "r²SCAN", "starting_structure": "a guess, made by putting other elements into another crystal's structure, and relaxing or resizing it with learned potentials"}, "ground_state": {"method": "r²SCAN", "program": "our DFT code", "energy_above_hull_meV_per_atom": 95, "magnetic_order": "none"}, "notes_on_the_results": {"notes": ["Part of La 5d lies far down, among the s bands, which pull its lower mark down to −9.6 eV, and can pull its centre too, which comes out at −3.30 eV, so neither is given as a value.", "Part of Hf 5d lies far down, among the s bands, which pull its lower mark down to −9.3 eV, and can pull its centre too, which comes out at −3.30 eV, so neither is given as a value.", "Within 1.5 eV of the Fermi level the density of states, per eV and atom and averaged over about 0.1 eV, is highest (1.03) at the lower end of that range. Within 1.5 eV of the Fermi level it is lowest (0.035) at +0.85 eV."]}, "run_times": {"this_property": ["Our DFT code, r²SCAN single point with density of states (18 atoms, 150 k-points, 891-point k-mesh for the density of states): 42 s on 16 vCPUs (AMD EPYC)."]}}